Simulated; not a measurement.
{"material": "Pn-3m SiC₂N₄(110) on C2/c SrAl₄O₇(001)", "family": "junctions of semiconductors and insulators", "design": {"substrate": "SrAl4O7", "film": "SiC2N4", "fit": 1}, "method": "Our DFT code. r²SCAN+rVV10 with PAW at 480 eV and a dipole correction, on two stoichiometric slabs that meet at one interface, in vacuum. A metal's slab is about 12 Å thick, and another's about 18 to 22 Å, or less in the densest crystals. The learned potential PET-MAD, with D3, thins the strained film, relaxes each slab's far face, and searches the placings of a few stored endings. It moves a magnetic metal, and some other magnets, only as a whole, and those thin as a usual metal does. For up to three pairs of endings, DFT then relaxes up to 6 Å on each side of the interface, with the rest of the film rigid, and the same atoms of each slab alone. The values are those of the pair with the highest work of separation less the cost of its two cuts, which is the potential's less what the bare slabs gain in DFT. Band edges are the unstrained bulk crystals' in HSE06, plus spin–orbit shifts from r²SCAN in VASP where an element is as heavy as Cu (in a magnet, only with Se, Br, Te or I). They are lined up by the atoms' potentials in each slab's middle, and followed to the interface along any field there. Where a metal's carriers enter r²SCAN's own bands, they are read just behind the relaxed atoms. The crystals were relaxed once beforehand in VASP's r²SCAN+rVV10, and PET-MAD ranked their faces.", "check_against_measurements": {"summary": "The valence offsets were compared with published measurements on 103 pairs, whatever face was measured, and the conduction offsets on 40, many of them derived from measured gaps. They were 0.91 and 0.93 eV off (root mean square). Half of the valence offsets were within 0.38 eV, but 19 missed by over 1 eV, and the worst by 3.9 eV. Sorted afterwards, those with a face that is said to be made neutral by a partly filled plane, or with a warning of a field, did no better than predicting no change, and those with a gap of over 6 eV were about 1.2 eV off. The work and the dipole are unchecked. About a fifth of the library was added after this comparison: most of its magnets, ordered alloys and semimetals, every crystal of over 24 atoms, and those with Pr, Nd or a noble gas.", "properties": {"valence offset": {"bar": "missed, with a mean error in a change of 0.92 eV, against a bar of 0.35 and 1.76 for predicting no change", "least_change_taken_as_resolved": "0.95 eV"}, "conduction offset": {"bar": "missed, with a mean error in a change of 0.70 eV, against a bar of 0.35 and 1.42 for predicting no change", "least_change_taken_as_resolved": "0.95 eV"}}}, "no_result": "In the learned potential PET-MAD the two crystals' atoms mix at once, so the search found no abrupt interface.", "run_times": ["r²SCAN+rVV10 potentials and edges of a bulk crystal in our DFT code, 2 runs (14 to 24 atoms): 5 to 6 s each on 16 vCPUs (AMD EPYC).", "HSE06 band edges of a bulk crystal in our DFT code, 2 runs (14 to 24 atoms): 7 to 15 s each on 16 vCPUs (AMD EPYC)."]}